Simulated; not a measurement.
{"material": "R-3c AlF₃(10-14) on I-43m Li₃NbO₄(110)", "family": "junctions of semiconductors and insulators", "design": {"substrate": "Li3NbO4", "film": "AlF3", "fit": 1}, "method": "One abrupt interface between two stoichiometric slabs in vacuum, at 0 K, with the film strained to the substrate. Indices are on the axes of each space group's standard setting. Each crystal was relaxed beforehand in r²SCAN+rVV10 in VASP. The learned potential PET-MAD ranked its faces and endings, and with D3 chose the arrangement, and but for magnetic metals and some other magnets set the film's thinning and inner displacements and each slab's far face, which DFT holds as they are. r²SCAN+rVV10 in our DFT code (PAW, 480 eV, dipole correction) relaxed up to 6 Å on each side of the interface, and the same atoms of each slab alone, for up to three pairs of endings. The values are those of the pair with the highest work of separation less the cost of its two cuts, which is the potential's less what the bare slabs gain in DFT. Band edges are those of the unstrained bulk crystals in HSE06, plus any spin–orbit shift from r²SCAN in VASP, lined up by the atoms' potentials in each slab's middle, and followed to the interface along any field there.", "check_against_measurements": {"summary": "The valence offsets were compared with published measurements on 103 pairs, whatever face was measured, and the conduction offsets on 40, many of them derived from measured gaps. They were 0.91 and 0.93 eV off (root mean square). Half of the valence offsets were within 0.38 eV, but 19 missed by over 1 eV, and the worst by 3.9 eV. Sorted afterwards, those with a face that is said to be made neutral by a partly filled plane, or with a warning of a field, did no better than predicting no change, and those with a gap of over 6 eV were about 1.2 eV off. The work and the dipole are unchecked. About a fifth of the library was added after this comparison: most of its magnets, ordered alloys and semimetals, every crystal of over 24 atoms, and those with Pr, Nd or a noble gas.", "properties": {"valence offset": {"bar": "missed, with a mean error in a change of 0.92 eV, against a bar of 0.35 and 1.76 for predicting no change", "least_change_taken_as_resolved": "0.95 eV"}, "conduction offset": {"bar": "missed, with a mean error in a change of 0.70 eV, against a bar of 0.35 and 1.42 for predicting no change", "least_change_taken_as_resolved": "0.95 eV"}}}, "known_limit": "Our DFT code often warns that a k-mesh, which is shifted off Γ, lacks the crystal's symmetry. For 107 bulk crystals with that warning, the HSE06 gaps were within 0.1 eV of VASP's. Its effect on the slabs is untested.", "warnings": ["Only those faces of Li₃NbO₄ that have small cells were tried, so it may have one of lower energy.", "Nothing tests how far the two crystals would react in time, or whether this interface could be grown. Other faces, endings or oxygen contents can give very different values."], "caution": "Some of these results are doubtful; see the notes after them.", "substrate": {"formula": "Li3NbO4", "space_group": "I-43m", "lattice_lengths_A": [8.359, 8.359, 8.359], "face": "(110)", "cells_in_the_ending": 1, "outer_planes_before_relaxing": "Li₂O₂, Li₃NbO₃ at 1.4 Å, O at 1.5 Å, Li₂Nb₂O₄ at 2.9 Å (the cut goes through a plane of Li₄O₄, and leaves it partly filled, with Li₂O₂)", "on_the_relaxed_bare_face": "each element's outermost atom lies at a depth of 0.0 Å for O, 0.2 Å for Li and 1.0 Å for Nb", "hse06_gap_eV": 5.48, "r2scan_rvv10_gap_without_spin_orbit_coupling_eV": 4.44, "spin_orbit_coupling_included": true, "bare_ionisation_energy_eV": 7.25, "bare_electron_affinity_eV": 1.77}, "film": {"formula": "AlF3", "space_group": "R-3c", "lattice_lengths_A": [4.795, 4.795, 12.48], "face": "(10-14)", "cells_in_the_ending": 1, "outer_planes_before_relaxing": "F₂, Al₂F₂ at 1.0 Å, F₂ at 2.0 Å, F₂ at 2.5 Å", "on_the_relaxed_bare_face": "each element's outermost atom lies at a depth of 0.0 Å for F and 1.4 Å for Al", "note": "The lattice lengths are the unstrained crystal's, and the bare levels the strained film's.", "hse06_gap_eV": 10.75, "r2scan_rvv10_gap_without_spin_orbit_coupling_eV": 9.22, "spin_orbit_coupling_included": false, "bare_ionisation_energy_eV": 14.11, "bare_electron_affinity_eV": 3.37}, "fit": "3 cells of AlF₃(10-14) on 2 of Li₃NbO₄(110), with [3-2-1-1] along [001], in 98.8 Å² and 384 atoms; the film is strained by +0.7% and −1.5% in the plane and −0.3% along its normal", "values": {"valence_offset_eV": -3.58, "conduction_offset_eV": 1.68, "work_of_separation_J_per_m2": 1.28, "shortest_distance_across_A": 1.74, "interface_dipole_eV": 3.28, "alignment": "straddling (type I), with the lower conduction edge in Li₃NbO₄ and the higher valence edge in Li₃NbO₄"}, "standard_errors": {}, "definitions": {"valence_offset_eV": "The film's valence edge less the substrate's.", "conduction_offset_eV": "The film's conduction edge less the substrate's.", "work_of_separation_J_per_m2": "The energy to part the interface into two relaxed slabs, with the film still strained.", "shortest_distance_across_A": "The shortest distance between an atom of the substrate and one of the film.", "interface_dipole_eV": "How far joining raises the film's levels against the substrate's, from where a common vacuum level puts them."}, "search": ["the learned potential PET-MAD, with D3's dispersion, relaxed 126 placings of 6 pairs of endings, and has a work of separation of 1.28 J/m² for this one", "Li₃NbO₄ ends, before relaxing and in one cell of its face, in Li₂O₂, Li₃NbO₃ at 1.4 Å, O at 1.5 Å, Li₂Nb₂O₄ at 2.9 Å (the cut goes through a plane of Li₄O₄, and leaves it partly filled, with Li₂O₂)", "AlF₃ ends, before relaxing and in one cell of its face, in F₂, Al₂F₂ at 1.0 Å, F₂ at 2.0 Å, F₂ at 2.5 Å"], "other_endings": ["in the same DFT with Li₃NbO₄ ending in Li₂O₂, Li₃NbO₃ at 1.5 Å, O at 1.7 Å (the cut goes through a plane of Li₄O₄, and leaves it partly filled, with Li₂O₂) and AlF₃ ending in F₂, Al₂F₂ at 1.5 Å, F₂ at 2.5 Å, F₂ at 3.0 Å, which ranks 0.07 J/m² behind: valence offset −3.25 eV, conduction offset +2.01 eV, dipole +3.57 eV and work of separation 1.31 J/m², with a bare ionisation energy of 7.27 eV for Li₃NbO₄, a bare ionisation energy of 14.09 eV for AlF₃ and Al–O nearest across (its joined cell's furthest atom, of F, moved 2.52 Å; less sure, for a rearranged joined cell and a rearranged bare slab)", "in the same DFT with Li₃NbO₄ ending in Li₂O₂, Li₃NbO₃ at 1.5 Å, O at 1.7 Å (the cut goes through a plane of Li₄O₄, and leaves it partly filled, with Li₂O₂), which ranks 0.10 J/m² behind: valence offset −3.72 eV, conduction offset +1.54 eV, dipole +3.12 eV and work of separation 1.29 J/m², with a bare ionisation energy of 7.27 eV for Li₃NbO₄ and Al–O nearest across (its joined cell's furthest atom, of F, moved 2.62 Å; less sure, for a rearranged joined cell and the start of a reaction or of mixing)"], "bonding": "shortest distance across 1.74 Å (Al–O, the film's atom first); contacts within 1.17 times their covalent radii and 0.7 Å of both atoms' shortest: Al–O 4.0 per nm² at 1.74–1.90 Å, F–Li 11.1 per nm² at 1.83–2.16 Å, Al–Li 1.0 per nm² at 2.53 Å", "structure": {"cell_A": [[4.826, 6.825, 0.0], [-9.653, 6.825, 0.0], [0.0, 0.0, 51.2]], "symbols": "O O Li Li Nb Li Li O Li O O O Li Li Nb Nb O O O O O O O Li O Li Li Nb Li Li O O O O Li Li Nb Li Li O Li O O O Li Li Nb Nb O O O O O O O Li O Li Li Nb Li Li O O O O Li Li Nb Li Li O Li O O O Li Li Nb Nb O O O O O O O Li O Li Li Nb Li Li O O O O Li Li Nb Li Li O Li O O O Li Li Nb Nb O O O O O O O Li O Li Li Nb Li Li O O O O Li Li Nb Li Li O Li O O O Li Li Nb Nb O O O O O O O Li O Li Li Nb Li Li O O O O Li Li Nb Li Li O Li O O O Li Li Nb Nb O O O O O O O Li O Li Li Nb Li Li O O F F Al Al F F F F F F Al Al F F F F F F Al Al F F F F F F Al Al F F F F F F Al Al F F F F F F Al Al F F F F F F Al Al F F F F F F Al Al F F F F F F Al Al F F F F F F Al Al F F F F F F Al Al F F F F F F Al Al F F F F F F Al Al F F F F F F Al Al F F F F F F Al Al F F F F F F Al Al F F F F F F Al Al F F F F F F Al Al F F F F F F Al Al F F F F F F Al Al F F F F F F Al Al F F F F F F Al Al F F F F F F Al Al F F F F F F Al Al F F F F", "substrate_atoms": 192, "positions_from_the_learned_potential_A": [[2.94, 6.77, 6.53], [-4.25, 11.85, 6.52], [-5.15, 10.25, 6.74], [1.74, 5.38, 6.74], [-5.43, 12.79, 7.54], [-5.29, 7.61, 8.0], [-0.71, 4.37, 8.0], [-6.6, 11.14, 7.76], [-7.69, 9.6, 8.19], [-4.24, 9.33, 8.03], [0.56, 5.94, 8.03], [-9.1, 7.61, 8.05], [1.8, 5.01, 9.38], [-5.53, 10.19, 9.38], [-7.62, 6.81, 9.38], [-0.69, 1.91, 9.38], [-4.06, 6.83, 9.37], [-1.86, 5.27, 9.37], [0.56, 3.34, 9.34], [-6.69, 8.47, 9.34], [-9.1, 7.6, 10.74], [0.53, 6.02, 10.82], [-4.15, 9.33, 10.82], [-7.75, 9.51, 10.83], [-6.58, 11.17, 10.81], [-0.52, 4.25, 11.01], [-5.48, 7.76, 11.01], [4.15, 5.87, 11.03], [1.68, 5.17, 12.24], [-5.34, 10.13, 12.24], [-4.26, 11.99, 12.25], [3.07, 6.81, 12.25], [0.66, 3.39, 12.4], [-6.67, 8.58, 12.4], [-0.51, 6.72, 12.41], [-3.15, 8.58, 12.41], [1.73, 2.45, 13.61], [-0.66, 4.34, 13.66], [-5.34, 7.66, 13.66], [-9.0, 7.75, 13.82], [4.31, 6.1, 13.85], [0.66, 5.92, 13.86], [-4.29, 9.42, 13.86], [2.96, 4.19, 13.93], [-3.07, 8.37, 15.28], [-0.73, 6.72, 15.28], [-5.2, 10.24, 15.28], [1.73, 5.34, 15.28], [0.76, 3.41, 15.28], [-6.69, 8.68, 15.28], [2.98, 6.74, 15.28], [-4.29, 11.88, 15.28], [2.96, 4.19, 16.63], [-4.29, 9.42, 16.7], [0.66, 5.92, 16.7], [-5.34, 12.93, 16.71], [-9.0, 7.75, 16.74], [-5.34, 7.66, 16.89], [-0.66, 4.34, 16.89], [1.73, 2.45, 16.95], [-3.15, 8.58, 18.15], [-0.51, 6.72, 18.15], [-6.67, 8.58, 18.16], [0.66, 3.39, 18.16], [3.07, 6.81, 18.31], [-4.26, 11.99, 18.31], [-5.34, 10.13, 18.32], [1.68, 5.17, 18.32], [4.14, 5.87, 19.53], [-5.47, 7.78, 19.51], [-0.49, 4.25, 19.54], [-6.58, 11.17, 19.71], [1.89, 2.72, 19.8], [-4.09, 9.32, 19.72], [0.51, 6.02, 19.76], [0.54, 0.78, 19.78], [1.78, 4.93, 21.2], [-5.56, 10.15, 21.1], [-0.33, 6.84, 21.24], [-0.7, 1.94, 21.17], [-4.02, 6.77, 21.19], [-1.85, 5.23, 21.32], [0.53, 3.35, 21.19], [-6.63, 8.46, 21.09], [-9.08, 7.61, 22.41], [0.65, 6.03, 22.57], [-4.28, 9.31, 22.45], [1.09, 2.29, 23.52], [3.1, 4.54, 22.53], [-0.49, 4.33, 22.61], [-5.29, 7.62, 22.33], [-5.36, 12.73, 22.91], [1.79, 5.26, 24.02], [-5.54, 10.08, 23.59], [-4.41, 11.6, 24.14], [3.32, 6.92, 24.21], [-4.3, 6.77, 6.53], [-1.83, 5.03, 6.52], [-2.74, 3.43, 6.74], [-5.5, 5.38, 6.74], [-3.02, 5.96, 7.54], [1.95, 7.61, 8.0], [-3.12, 11.19, 8.0], [-4.18, 4.31, 7.76], [-0.45, 9.6, 8.19], [-1.82, 2.51, 8.03], [-6.68, 5.94, 8.03], [-1.86, 7.61, 8.05], [-5.44, 5.01, 9.38], [-3.12, 3.37, 9.38], [-0.38, 6.81, 9.38], [-3.1, 8.74, 9.38], [3.18, 6.83, 9.37], [-4.27, 12.1, 9.37], [-1.85, 10.16, 9.34], [0.55, 8.47, 9.34], [-1.86, 7.6, 10.74], [-6.71, 6.02, 10.82], [-1.74, 2.5, 10.82], [-0.51, 9.51, 10.83], [-4.17, 4.34, 10.81], [-2.93, 11.08, 11.01], [1.76, 7.76, 11.01], [-3.09, 5.87, 11.03], [-5.56, 5.17, 12.24], [-2.92, 3.31, 12.24], [-1.85, 5.16, 12.25], [-4.17, 6.81, 12.25], [-1.76, 10.22, 12.4], [0.57, 8.58, 12.4], [-7.75, 6.72, 12.41], [-0.73, 1.76, 12.41], [-0.68, 9.28, 13.61], [-3.07, 11.17, 13.66], [1.9, 7.66, 13.66], [-1.76, 7.75, 13.82], [-2.92, 6.1, 13.85], [-6.58, 5.92, 13.86], [-1.88, 2.59, 13.86], [-4.28, 4.19, 13.93], [-0.66, 1.55, 15.28], [-7.97, 6.72, 15.28], [-2.78, 3.41, 15.28], [-5.51, 5.34, 15.28], [-1.65, 10.24, 15.28], [0.55, 8.68, 15.28], [-4.26, 6.74, 15.28], [-1.88, 5.06, 15.28], [-4.28, 4.19, 16.63], [-1.88, 2.59, 16.7], [-6.58, 5.92, 16.7], [-2.92, 6.1, 16.71], [-1.76, 7.75, 16.74], [1.9, 7.66, 16.89], [-3.07, 11.17, 16.89], [-0.68, 9.28, 16.95], [-0.73, 1.76, 18.15], [-7.75, 6.72, 18.15], [0.57, 8.58, 18.16], [-1.76, 10.22, 18.16], [-4.17, 6.81, 18.31], [-1.85, 5.16, 18.31], [-2.92, 3.31, 18.32], [-5.56, 5.17, 18.32], [-3.1, 5.88, 19.52], [1.76, 7.75, 19.55], [-2.94, 11.08, 19.54], [-4.15, 4.34, 19.75], [-0.48, 9.52, 19.78], [-1.77, 2.51, 19.72], [-6.72, 5.99, 19.7], [-1.85, 7.56, 19.83], [-5.47, 4.96, 21.22], [-3.14, 3.31, 21.18], [-7.6, 6.88, 21.1], [-3.05, 8.74, 21.19], [3.2, 6.86, 21.2], [-4.25, 12.11, 21.22], [-1.81, 10.14, 21.32], [0.55, 8.49, 21.25], [-1.86, 7.54, 22.48], [-6.71, 6.02, 22.48], [-1.8, 2.5, 22.55], [-0.48, 9.46, 22.72], [-4.11, 4.32, 22.67], [-2.96, 11.13, 22.77], [1.96, 7.61, 22.66], [-3.0, 5.77, 22.92], [-5.96, 5.98, 24.08], [-2.74, 3.08, 24.09], [-2.0, 4.94, 24.33], [-4.34, 6.87, 23.84], [0.98, 3.01, 44.66], [2.61, 6.43, 44.68], [1.87, 6.69, 43.22], [1.75, 3.27, 43.22], [1.27, 4.99, 43.14], [-7.3, 8.41, 43.13], [-6.38, 10.54, 42.36], [0.34, 7.13, 42.37], [2.83, 6.38, 41.77], [0.8, 2.97, 41.76], [-0.63, 3.45, 40.8], [-0.57, 6.86, 40.81], [-5.96, 8.56, 40.78], [-0.07, 5.15, 40.79], [0.88, 7.3, 39.84], [2.75, 3.89, 39.84], [0.35, 3.17, 39.29], [3.28, 6.59, 39.3], [1.81, 7.02, 38.32], [1.81, 3.61, 38.32], [1.29, 5.32, 38.31], [-7.32, 8.73, 38.32], [-6.39, 10.85, 37.32], [0.37, 7.45, 37.33], [2.78, 6.74, 36.82], [0.85, 3.32, 36.82], [-0.6, 3.75, 35.83], [-0.6, 7.16, 35.83], [-5.95, 8.87, 35.83], [-0.08, 5.45, 35.83], [0.84, 7.58, 34.84], [2.78, 4.18, 34.84], [0.37, 3.47, 34.34], [3.26, 6.87, 34.34], [1.81, 7.3, 33.35], [1.81, 3.89, 33.35], [1.29, 5.6, 33.34], [-7.32, 9.01, 33.35], [-6.39, 11.14, 32.35], [0.37, 7.73, 32.35], [2.78, 7.02, 31.85], [0.85, 3.6, 31.85], [-0.6, 4.03, 30.86], [-0.6, 7.44, 30.86], [-5.95, 9.15, 30.86], [-0.08, 5.74, 30.86], [-8.84, 7.88, 29.83], [2.79, 4.44, 29.81], [0.36, 3.79, 29.32], [3.24, 7.16, 29.36], [1.85, 7.59, 28.32], [1.8, 4.16, 28.28], [1.34, 5.88, 28.27], [-7.39, 9.29, 28.3], [-6.31, 11.24, 27.33], [0.2, 1.33, 27.37], [2.73, 7.35, 26.77], [0.73, 4.03, 26.75], [-0.69, 4.41, 25.62], [-0.64, 0.88, 25.77], [-4.98, 9.13, 25.17], [-0.13, 6.18, 25.54], [0.8, 1.34, 24.95], [-6.7, 10.85, 25.02], [-3.84, 3.01, 44.66], [-2.22, 6.43, 44.68], [-2.96, 6.69, 43.22], [-3.07, 3.27, 43.22], [-3.55, 4.99, 43.14], [2.35, 8.41, 43.13], [-1.55, 3.72, 42.36], [-4.48, 7.13, 42.37], [-1.99, 6.38, 41.77], [-4.03, 2.97, 41.76], [-0.63, 10.28, 40.8], [-5.4, 6.86, 40.81], [-1.14, 1.73, 40.78], [-4.89, 5.15, 40.79], [-3.95, 7.3, 39.84], [-2.07, 3.89, 39.84], [-4.48, 3.17, 39.29], [-1.55, 6.59, 39.3], [-3.01, 7.02, 38.32], [-3.01, 3.61, 38.32], [-3.54, 5.32, 38.31], [-2.49, 1.9, 38.32], [-1.57, 4.03, 37.32], [-4.46, 7.45, 37.33], [-2.04, 6.74, 36.82], [-3.98, 3.32, 36.82], [-0.6, 10.57, 35.83], [-5.43, 7.16, 35.83], [-1.12, 2.04, 35.83], [-4.9, 5.45, 35.83], [-3.98, 7.58, 34.84], [-2.05, 4.18, 34.84], [-4.46, 3.47, 34.34], [-1.56, 6.87, 34.34], [-3.01, 7.3, 33.35], [-3.01, 3.89, 33.35], [-3.54, 5.6, 33.34], [-2.49, 2.18, 33.35], [-1.57, 4.31, 32.35], [-4.46, 7.73, 32.35], [-2.04, 7.02, 31.85], [-3.98, 3.6, 31.85], [-5.43, 4.03, 30.86], [-5.43, 7.44, 30.86], [-1.12, 2.33, 30.86], [-4.9, 5.74, 30.86], [0.8, 7.87, 29.77], [-2.02, 4.47, 29.82], [-4.46, 3.76, 29.31], [-1.6, 7.1, 29.47], [-2.94, 7.58, 28.45], [-2.96, 4.18, 28.34], [-3.53, 5.87, 28.34], [-2.46, 2.48, 28.33], [-1.65, 4.61, 27.15], [0.49, 8.04, 27.22], [-1.78, 7.17, 27.14], [-3.92, 3.88, 26.77], [-5.5, 4.35, 26.23], [-0.69, 7.86, 25.89], [-1.35, 2.65, 25.55], [-4.87, 6.02, 26.0], [0.26, 8.59, 24.55], [0.4, 3.95, 24.24], [-3.84, 9.83, 44.66], [-7.04, 6.43, 44.68], [-7.78, 6.69, 43.22], [-3.07, 10.1, 43.22], [-3.55, 11.82, 43.14], [-2.47, 8.41, 43.13], [-1.55, 10.54, 42.36], [-9.31, 7.13, 42.37], [-6.82, 6.38, 41.77], [-4.03, 9.79, 41.76], [-5.45, 10.28, 40.8], [4.25, 6.86, 40.81], [-1.14, 8.56, 40.78], [-4.89, 11.97, 40.79], [-8.78, 7.3, 39.84], [-2.07, 10.72, 39.84], [-4.48, 10.0, 39.29], [-6.37, 6.59, 39.3], [-7.84, 7.02, 38.32], [-3.01, 10.43, 38.32], [-3.54, 12.14, 38.31], [-2.49, 8.73, 38.32], [-1.57, 10.85, 37.32], [0.37, 0.62, 37.33], [-6.87, 6.74, 36.82], [-3.98, 10.15, 36.82], [-5.43, 10.57, 35.83], [4.23, 7.16, 35.83], [-1.12, 8.87, 35.83], [-4.9, 12.28, 35.83], [-8.81, 7.58, 34.84], [-2.05, 11.0, 34.84], [-4.46, 10.29, 34.34], [-6.39, 6.87, 34.34], [-7.84, 7.3, 33.35], [-3.01, 10.72, 33.35], [-3.54, 12.42, 33.34], [-2.49, 9.01, 33.35], [-1.57, 11.14, 32.35], [0.37, 0.91, 32.35], [-6.87, 7.02, 31.85], [-3.98, 10.43, 31.85], [-5.43, 10.86, 30.86], [-0.6, 0.62, 30.86], [-1.12, 9.15, 30.86], [-4.9, 12.56, 30.86], [-4.02, 7.86, 29.82], [-2.09, 11.29, 29.96], [-4.5, 10.51, 29.36], [-6.42, 7.19, 29.35], [-7.91, 7.58, 28.26], [-3.06, 11.02, 28.48], [-3.65, 12.68, 28.46], [-2.47, 9.31, 28.5], [-6.43, 4.79, 27.59], [-4.09, 8.0, 27.14], [-7.05, 7.24, 26.81], [-3.82, 10.7, 26.83], [-5.2, 11.23, 25.83], [-4.11, 7.63, 25.41], [-1.21, 9.51, 26.38], [-4.89, 12.9, 26.2], [-2.38, 7.91, 25.05], [-1.37, 11.16, 24.66]], "relaxed_positions_A": [[2.94, 6.77, 6.53], [-4.25, 11.85, 6.52], [-5.15, 10.25, 6.74], [1.74, 5.38, 6.74], [-5.43, 12.79, 7.54], [-5.29, 7.61, 8.0], [-0.71, 4.37, 8.0], [-6.6, 11.14, 7.76], [-7.69, 9.6, 8.19], [-4.24, 9.33, 8.03], [0.56, 5.94, 8.03], [-9.1, 7.61, 8.05], [1.8, 5.01, 9.38], [-5.53, 10.19, 9.38], [-7.62, 6.81, 9.38], [-0.69, 1.91, 9.38], [-4.06, 6.83, 9.37], [-1.86, 5.27, 9.37], [0.56, 3.34, 9.34], [-6.69, 8.47, 9.34], [-9.1, 7.6, 10.74], [0.53, 6.02, 10.82], [-4.15, 9.33, 10.82], [-7.75, 9.51, 10.83], [-6.58, 11.17, 10.81], [-0.52, 4.25, 11.01], [-5.48, 7.76, 11.01], [4.15, 5.87, 11.03], [1.68, 5.17, 12.24], [-5.34, 10.13, 12.24], [-4.26, 11.99, 12.25], [3.07, 6.81, 12.25], [0.66, 3.39, 12.4], [-6.67, 8.58, 12.4], [-0.51, 6.72, 12.41], [-3.15, 8.58, 12.41], [1.73, 2.45, 13.61], [-0.66, 4.34, 13.66], [-5.34, 7.66, 13.66], [-9.0, 7.75, 13.82], [4.31, 6.1, 13.85], [0.66, 5.92, 13.86], [-4.29, 9.42, 13.86], [2.96, 4.19, 13.93], [-3.07, 8.37, 15.28], [-0.73, 6.72, 15.28], [-5.2, 10.24, 15.28], [1.73, 5.34, 15.28], [0.76, 3.41, 15.28], [-6.69, 8.68, 15.28], [2.98, 6.74, 15.28], [-4.29, 11.88, 15.28], [2.96, 4.19, 16.63], [-4.29, 9.42, 16.7], [0.66, 5.92, 16.7], [-5.34, 12.93, 16.71], [-9.0, 7.75, 16.74], [-5.34, 7.66, 16.89], [-0.66, 4.34, 16.89], [1.73, 2.45, 16.95], [-3.15, 8.58, 18.15], [-0.51, 6.72, 18.15], [-6.67, 8.58, 18.16], [0.66, 3.39, 18.16], [3.07, 6.81, 18.31], [-4.26, 11.99, 18.31], [-5.34, 10.13, 18.32], [1.68, 5.17, 18.32], [4.15, 5.87, 19.52], [-5.47, 7.78, 19.53], [-0.5, 4.25, 19.54], [-6.57, 11.17, 19.72], [1.9, 2.72, 19.79], [-4.08, 9.31, 19.76], [0.51, 6.0, 19.76], [0.52, 0.78, 19.79], [1.77, 4.92, 21.19], [-5.55, 10.11, 21.09], [-0.34, 6.82, 21.23], [-0.7, 1.93, 21.15], [-4.03, 6.73, 21.23], [-1.83, 5.21, 21.3], [0.54, 3.34, 21.22], [-6.63, 8.47, 21.09], [-9.09, 7.61, 22.41], [0.65, 6.01, 22.57], [-4.31, 9.26, 22.49], [1.12, 2.33, 23.42], [3.08, 4.51, 22.56], [-0.53, 4.32, 22.61], [-5.33, 7.51, 22.47], [-5.38, 12.72, 22.84], [1.8, 5.24, 24.0], [-5.52, 10.08, 23.6], [-4.38, 11.66, 24.15], [3.37, 6.92, 24.22], [-4.3, 6.77, 6.53], [-1.83, 5.03, 6.52], [-2.74, 3.43, 6.74], [-5.5, 5.38, 6.74], [-3.02, 5.96, 7.54], [1.95, 7.61, 8.0], [-3.12, 11.19, 8.0], [-4.18, 4.31, 7.76], [-0.45, 9.6, 8.19], [-1.82, 2.51, 8.03], [-6.68, 5.94, 8.03], [-1.86, 7.61, 8.05], [-5.44, 5.01, 9.38], [-3.12, 3.37, 9.38], [-0.38, 6.81, 9.38], [-3.1, 8.74, 9.38], [3.18, 6.83, 9.37], [-4.27, 12.1, 9.37], [-1.85, 10.16, 9.34], [0.55, 8.47, 9.34], [-1.86, 7.6, 10.74], [-6.71, 6.02, 10.82], [-1.74, 2.5, 10.82], [-0.51, 9.51, 10.83], [-4.17, 4.34, 10.81], [-2.93, 11.08, 11.01], [1.76, 7.76, 11.01], [-3.09, 5.87, 11.03], [-5.56, 5.17, 12.24], [-2.92, 3.31, 12.24], [-1.85, 5.16, 12.25], [-4.17, 6.81, 12.25], [-1.76, 10.22, 12.4], [0.57, 8.58, 12.4], [-7.75, 6.72, 12.41], [-0.73, 1.76, 12.41], [-0.68, 9.28, 13.61], [-3.07, 11.17, 13.66], [1.9, 7.66, 13.66], [-1.76, 7.75, 13.82], [-2.92, 6.1, 13.85], [-6.58, 5.92, 13.86], [-1.88, 2.59, 13.86], [-4.28, 4.19, 13.93], [-0.66, 1.55, 15.28], [-7.97, 6.72, 15.28], [-2.78, 3.41, 15.28], [-5.51, 5.34, 15.28], [-1.65, 10.24, 15.28], [0.55, 8.68, 15.28], [-4.26, 6.74, 15.28], [-1.88, 5.06, 15.28], [-4.28, 4.19, 16.63], [-1.88, 2.59, 16.7], [-6.58, 5.92, 16.7], [-2.92, 6.1, 16.71], [-1.76, 7.75, 16.74], [1.9, 7.66, 16.89], [-3.07, 11.17, 16.89], [-0.68, 9.28, 16.95], [-0.73, 1.76, 18.15], [-7.75, 6.72, 18.15], [0.57, 8.58, 18.16], [-1.76, 10.22, 18.16], [-4.17, 6.81, 18.31], [-1.85, 5.16, 18.31], [-2.92, 3.31, 18.32], [-5.56, 5.17, 18.32], [-3.09, 5.88, 19.52], [1.74, 7.75, 19.55], [-2.93, 11.06, 19.57], [-4.15, 4.34, 19.76], [-0.49, 9.52, 19.77], [-1.77, 2.5, 19.72], [-6.71, 5.98, 19.72], [-1.86, 7.57, 19.84], [-5.47, 4.97, 21.26], [-3.12, 3.3, 21.16], [-7.58, 6.88, 21.13], [-3.06, 8.73, 21.25], [3.19, 6.84, 21.23], [-4.26, 12.1, 21.22], [-1.82, 10.14, 21.38], [0.56, 8.47, 21.22], [-1.84, 7.54, 22.49], [-6.72, 6.07, 22.54], [-1.79, 2.49, 22.55], [-0.42, 9.43, 22.63], [-4.08, 4.25, 22.71], [-2.76, 11.22, 22.98], [1.92, 7.64, 22.68], [-3.03, 5.76, 22.91], [-7.69, 6.47, 25.1], [-2.8, 3.13, 24.02], [-1.96, 4.93, 24.31], [-4.24, 6.86, 23.87], [1.04, 3.07, 44.61], [2.67, 6.49, 44.63], [1.93, 6.75, 43.18], [1.81, 3.33, 43.18], [1.33, 5.06, 43.09], [-7.24, 8.47, 43.09], [-6.32, 10.6, 42.32], [0.4, 7.2, 42.32], [2.89, 6.44, 41.73], [0.86, 3.03, 41.72], [-0.57, 3.51, 40.76], [-0.51, 6.92, 40.76], [-5.9, 8.62, 40.74], [-0.01, 5.21, 40.74], [0.94, 7.36, 39.8], [2.81, 3.95, 39.79], [0.41, 3.24, 39.25], [3.34, 6.65, 39.26], [1.87, 7.08, 38.28], [1.87, 3.67, 38.28], [1.35, 5.38, 38.27], [-7.26, 8.79, 38.28], [-6.33, 10.92, 37.28], [0.43, 7.51, 37.28], [2.84, 6.8, 36.78], [0.91, 3.38, 36.78], [-0.54, 3.81, 35.79], [-0.54, 7.22, 35.79], [-5.89, 8.93, 35.78], [-0.02, 5.51, 35.79], [0.9, 7.64, 34.8], [2.84, 4.24, 34.8], [0.43, 3.53, 34.3], [3.32, 6.94, 34.3], [1.87, 7.36, 33.3], [1.87, 3.95, 33.3], [1.35, 5.66, 33.3], [-7.26, 9.07, 33.31], [-6.33, 11.2, 32.31], [0.43, 7.79, 32.31], [2.84, 7.08, 31.81], [0.91, 3.66, 31.81], [-0.54, 4.09, 30.82], [-0.54, 7.5, 30.82], [-5.89, 9.21, 30.81], [-0.02, 5.8, 30.82], [-8.78, 7.95, 29.8], [2.84, 4.48, 29.78], [0.42, 3.83, 29.29], [3.29, 7.22, 29.32], [1.89, 7.64, 28.27], [1.86, 4.21, 28.23], [1.38, 5.94, 28.26], [-7.33, 9.33, 28.21], [-6.24, 11.34, 27.32], [0.27, 1.35, 27.33], [2.8, 7.35, 26.75], [0.78, 4.08, 26.73], [-0.66, 4.44, 25.57], [-0.63, 0.91, 25.71], [-4.96, 9.16, 25.19], [-0.09, 6.22, 25.53], [0.9, 1.27, 24.9], [-6.67, 10.88, 25.04], [-3.78, 3.07, 44.61], [-2.16, 6.49, 44.63], [-2.9, 6.75, 43.18], [-3.01, 3.33, 43.18], [-3.49, 5.06, 43.09], [2.41, 8.47, 43.09], [-1.49, 3.78, 42.32], [-4.42, 7.2, 42.32], [-1.93, 6.44, 41.73], [-3.97, 3.03, 41.72], [-0.57, 10.34, 40.76], [-5.34, 6.92, 40.76], [-1.08, 1.79, 40.74], [-4.83, 5.21, 40.74], [-3.89, 7.36, 39.8], [-2.01, 3.95, 39.79], [-4.42, 3.24, 39.25], [-1.49, 6.65, 39.26], [-2.95, 7.08, 38.28], [-2.95, 3.67, 38.28], [-3.48, 5.38, 38.27], [-2.43, 1.96, 38.28], [-1.51, 4.09, 37.28], [-4.4, 7.51, 37.28], [-1.98, 6.8, 36.78], [-3.92, 3.38, 36.78], [-0.54, 10.63, 35.79], [-5.37, 7.22, 35.79], [-1.06, 2.1, 35.78], [-4.84, 5.51, 35.79], [-3.92, 7.64, 34.8], [-1.99, 4.24, 34.8], [-4.4, 3.53, 34.3], [-1.5, 6.94, 34.3], [-2.95, 7.36, 33.3], [-2.95, 3.95, 33.3], [-3.48, 5.66, 33.3], [-2.43, 2.24, 33.31], [-1.51, 4.37, 32.31], [-4.4, 7.79, 32.31], [-1.98, 7.08, 31.81], [-3.92, 3.66, 31.81], [-5.37, 4.09, 30.82], [-5.37, 7.5, 30.82], [-1.06, 2.39, 30.81], [-4.84, 5.8, 30.82], [0.86, 7.93, 29.73], [-1.96, 4.5, 29.77], [-4.4, 3.83, 29.29], [-1.53, 7.15, 29.43], [-2.86, 7.65, 28.41], [-2.92, 4.24, 28.29], [-3.44, 5.94, 28.34], [-2.41, 2.54, 28.28], [-1.6, 4.66, 27.11], [0.57, 8.13, 27.14], [-1.69, 7.28, 27.11], [-3.9, 3.95, 26.76], [-5.45, 4.54, 26.16], [-0.63, 7.93, 25.81], [-1.26, 2.64, 25.54], [-4.67, 6.12, 26.11], [0.35, 8.55, 24.44], [0.44, 3.94, 24.24], [-3.78, 9.89, 44.61], [-6.98, 6.49, 44.63], [-7.72, 6.75, 43.18], [-3.01, 10.16, 43.18], [-3.49, 11.88, 43.09], [-2.41, 8.47, 43.09], [-1.49, 10.6, 42.32], [-9.25, 7.2, 42.32], [-6.76, 6.44, 41.73], [-3.97, 9.85, 41.72], [-5.39, 10.34, 40.76], [4.31, 6.92, 40.76], [-1.08, 8.62, 40.74], [-4.83, 12.03, 40.74], [-8.72, 7.36, 39.8], [-2.01, 10.78, 39.79], [-4.42, 10.06, 39.25], [-6.31, 6.65, 39.26], [-7.78, 7.08, 38.28], [-2.95, 10.49, 38.28], [-3.48, 12.2, 38.27], [-2.43, 8.79, 38.28], [-1.51, 10.92, 37.28], [0.43, 0.68, 37.28], [-6.81, 6.8, 36.78], [-3.92, 10.21, 36.78], [-5.37, 10.63, 35.79], [4.29, 7.22, 35.79], [-1.06, 8.93, 35.78], [-4.84, 12.34, 35.79], [-8.75, 7.64, 34.8], [-1.99, 11.06, 34.8], [-4.4, 10.35, 34.3], [-6.33, 6.94, 34.3], [-7.78, 7.36, 33.3], [-2.95, 10.78, 33.3], [-3.48, 12.48, 33.3], [-2.43, 9.07, 33.31], [-1.51, 11.2, 32.31], [0.43, 0.97, 32.31], [-6.81, 7.08, 31.81], [-3.92, 10.49, 31.81], [-5.37, 10.92, 30.82], [-0.54, 0.68, 30.82], [-1.06, 9.21, 30.81], [-4.84, 12.62, 30.82], [-3.95, 7.93, 29.79], [-2.04, 11.36, 29.94], [-4.43, 10.57, 29.32], [-6.36, 7.26, 29.29], [-7.87, 7.64, 28.23], [-2.98, 11.07, 28.45], [-3.58, 12.74, 28.43], [-2.36, 9.38, 28.46], [-6.32, 4.82, 27.6], [-4.0, 8.12, 27.13], [-7.07, 7.21, 26.74], [-3.76, 10.76, 26.82], [-5.16, 11.25, 25.81], [-4.05, 7.67, 25.39], [-1.09, 9.67, 26.09], [-4.78, 12.94, 26.18], [-2.33, 7.96, 25.02], [-1.69, 11.74, 24.9]], "largest_force_eV_per_A": 0.103}, "notes_on_the_results": {"warnings": ["Li₃NbO₄'s bare levels, and so the dipole, are those of its partly filled plane, and may be far from a real surface's. So may the line-up, where the crystals hardly bond.", "The joined cell has rearranged, moving an atom of Li in Li₃NbO₄ by 2.7 Å and an atom of F in AlF₃ by 2.6 Å, and another search could end elsewhere.", "The crystals have begun to react or mix, and the values include that. These atoms have lost at least half of their shortest bonds to their own crystal, and are bonded to the other: 1 Li of Li₃NbO₄ (from O to F) and 1 F of AlF₃ (from Al to Li)."]}, "run_times": ["structure search with the learned potential PET-MAD and D3 (384 atoms): 2,373 s on 16 vCPUs (Intel Xeon).", "r²SCAN+rVV10 potentials and edges of a bulk crystal in our DFT code, 2 runs (8 to 32 atoms): 9 s each on 16 vCPUs (AMD EPYC).", "HSE06 band edges of a bulk crystal in our DFT code (32 atoms): 17 s on 60 vCPUs (AMD EPYC).", "HSE06 band edges of a bulk crystal in our DFT code (8 atoms): 10 s on 16 vCPUs (Intel Xeon).", "r²SCAN+rVV10 relaxation of a slab in our DFT code, 7 runs (192 to 384 atoms): 205 to 2,752 s each on 16 vCPUs (Intel Xeon).", "r²SCAN+rVV10 single point of a slab in our DFT code, 3 runs (384 atoms): 308 to 468 s each on 60 vCPUs (Intel Xeon).", "r²SCAN+rVV10 single point of a slab in our DFT code, 4 runs (192 atoms): 120 to 184 s each on 16 vCPUs (Intel Xeon)."]}